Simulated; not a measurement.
{"reaction": "ScH2Br + AlH3 → ScH3 + AlH2Br", "what": "Exchange of ligands in the gas: Br on Sc changes places with H on the Al of AlH3.", "about": "One reaction of two uncharged molecules in the gas. The first is a precursor for atomic layer or chemical vapour deposition, a fragment of one or the product of its earlier exchanges, and the other a co-reactant, etchant, by-product or radical that it may meet. Such reactions run where doses overlap, and are only analogues of those on a surface. The reaction was listed by rule, so the same pair may react faster in another way, and its molecules may never have been made. Each is taken as a monomer, though some, such as BH3 and many of Al's, dimerise. Formulas show which atoms are joined, and no multiple bonds.", "method": {"program": "PySCF 2.15.1, in Gaussian basis sets with density fitting. Elements beyond Kr have scalar-relativistic core potentials, and lighter ones no relativity.", "search": "The learned potential OrbMol-v2 searched each molecule's shapes, conformers and spins. It sought the path from random guesses with the bonds half made, and by drawing the free molecules together, and followed each saddle down on both sides. Isomers of one complex are taken to interconvert freely.", "structures": "The lowest few forms of each molecule and the lowest path's saddles were relaxed in ωB97X-D3(BJ), in def2-TZVP with def2-SVP on C and H. So were that path's intermediates, and the reactants' complex and the deepest one where the potential binds them by over 34 kJ/mol, in one whole spin. That functional also gave the harmonic vibrations (by finite differences), the dipoles, the Mayer bond orders and the Hirshfeld charges, whose free atoms are spherical, spin-restricted Hartree–Fock ones.", "energies": "Single points on those structures in def2-TZVPD, with no counterpoise correction. ωB97M-V is the main method, and each molecule has the spin that is lowest in it. Open shells are unrestricted, and so is a singlet saddle, pair's complex or molecule with a partly filled d shell, where ωB97X-D3(BJ) finds that lower. Those states were tested for stability only in that functional, from which the others start. The d⁰ molecules of Cr, Ru and Os were tested too, unless a doubt says otherwise, but are taken as open shells only where all four functionals prefer that by 8 kJ/mol or more, since exact exchange favours it. Other singlet molecules are restricted and untested. r²SCAN has no exact exchange, and usually puts barriers too low. Spin–orbit coupling is left out, but for the levels of free O, OH and halogen atoms, which are from separate first-order PBE0 runs in our DFT code.", "CCSD(T)": "On restricted Hartree–Fock orbitals with a frozen core, in def2-TZVPP, plus MP2's change on going to def2-QZVPP. It isn't extrapolated to a complete basis. Transition metals' outer s and p shells, and the d shells of Ga to Br and In to I, are correlated in these valence bases with no counterpoise correction, which overbinds their saddles and complexes (by up to 26 kJ/mol, or 39%, in a few tests in MP2).", "thermal_terms": "Ideal gases at 1 bar, of rigid rotors with unscaled harmonic vibrations, each in one conformer. The entropy of modes under about 100 cm⁻¹ is damped by Grimme's formula. All the methods share these terms.", "rates": "Transition-state theory from the free reactants over each saddle, with Eckart's tunnelling. That is in series with their meeting, as hard spheres 5 Å across, and with the products' parting, by detailed balance with such a meeting (or for a single product, with its falling apart at kT/h). They're forward rates, in the limit of high pressure, with any complex in a steady state. An error of 10 kJ/mol changes one eightfold at 300 °C. The shared entropies' error can be tenfold too, and isn't in the spread."}, "known_errors": ["Against measurements on small molecules, ωB97M-V missed three of our five marks. Its reaction enthalpies are off by 7 kJ/mol on average (8%) in 27 cases with no transition metal, which passed, and by 20 (24%) in 14 with one, which missed. Its 16 rates of abstraction are off threefold on average, which passed. Its 12 other rates are off twentyfold, and their changes between like cases by 106%, which missed. The worst are its only two of transition metals: Ti(NMe2)4 with NH3 is ten million times too slow, for no known reason, and Fe(CO)4 with H2, which changes spin, 20,000 times too fast. Its 20 activation energies are off by 7 kJ/mol (42%), which missed. In that order CCSD(T), which lacks that Ti case, is off by 6%, 16%, elevenfold, eightfold and 21%. Four more cases have no calculated rate. Nearly all the rates are of silanes and germanes, and none is of Mo, W, Ru, Rh or Ir, nor of an exchange between centres, a silylation, an addition to an oxo or a transfer of O.", "In 47 random cases with a rate, most of them small, a separate search from other random starts gave one over ten times higher in 1 (2%), by 300,000 times, and over ten times lower in 2.", "DFT refines only the potential's lowest saddle for a stage, unless that fails. "], "molecules": {"ScH2Br": {"spin": "singlet", "reacting_bonds": ["Sc–Br 2.44 Å, order 1.01"], "charges_e": ["Sc +0.69"], "dipole_D": 0.9, "symmetry_number": 2}, "AlH3": {"spin": "singlet", "reacting_bonds": ["Al–H 1.59 Å, order 0.95"], "charges_e": ["Al +0.49"], "dipole_D": 0.0, "symmetry_number": 6}, "ScH3": {"spin": "singlet", "reacting_bonds": ["Sc–H 1.82 Å, order 0.96"], "charges_e": ["Sc +0.73"], "dipole_D": 0.05, "symmetry_number": 6}, "AlH2Br": {"spin": "singlet", "reacting_bonds": ["Al–Br 2.25 Å, order 1.18"], "charges_e": ["Al +0.49"], "dipole_D": 1.27, "symmetry_number": 2}}, "reaction_enthalpy_at_298_K_kJ_mol": {"ωB97M-V": 66.4, "PW6B95-D3(BJ)": 71.9, "PBE0-D3(BJ)": 70.8, "r²SCAN-D4": 72.9, "CCSD(T)": 74.4, "range": "8.0 kJ/mol, 11% of their mean size", "signs": "agree"}, "of_which_zero_point_kJ_mol": -2.2, "reaction_entropy_at_298_K_J_mol_K": -1.2, "ωB97M-V_reaction_free_energy_at_1_bar_kJ_mol": {"100 °C": 66.8, "200 °C": 66.9, "300 °C": 66.9, "400 °C": 66.9}, "paths": [{"whole_spin": "singlet", "tries": 64, "path": "The lowest found. A lower one may exist.", "stages": [{"no_barrier": "On the potential the free reactants can fall together into the products' complex with no barrier. ωB97X-D3(BJ) single points at 22 places on that approach, from +1 to -175 kJ/mol over those molecules in their lowest spins, show none over 4 kJ/mol, though one between two of them wouldn't show, and that functional and basis tend to bind more than ωB97M-V does."}], "lowest_complexes_found": [{"what": "the reactants' complex", "enthalpy_over_the_free_reactants_at_298_K_kJ_mol": {"ωB97M-V": -177.8, "PW6B95-D3(BJ)": -190.0, "PBE0-D3(BJ)": -192.4, "r²SCAN-D4": -195.7, "range": "17.9 kJ/mol, 9% of their mean size", "signs": "agree"}, "entropy_at_298_K_J_mol_K": -139.1, "parting": ["Sc–Br 2.42 Å, order 1.07", "Al–H 1.72 Å, order 0.50"], "forming": ["Sc–H 1.97 Å, order 0.46", "Al–Br 4.62 Å, order 0.00"], "other_bonds_between_the_two": ["Sc–Al 2.84 Å, order 0.37", "H–Al 1.72 Å, order 0.50"], "charge_on_the_first_reactants_atoms_e": 0.05}]}], "rates": {"no_saddle": "The methods enter only by the reaction's free energy, so their agreement says nothing of the rate's error.", "°C": [100, 200, 300, 400], "log10_rate_constant_cm3_per_molecule_and_s": {"ωB97M-V": [-18.8, -16.7, -15.4, -14.5], "PW6B95-D3(BJ)": [-19.5, -17.4, -15.9, -14.9], "PBE0-D3(BJ)": [-19.4, -17.2, -15.8, -14.8], "r²SCAN-D4": [-19.7, -17.5, -16.0, -15.0], "CCSD(T)": [-19.9, -17.6, -16.2, -15.1], "range": [1.1, 0.9, 0.8, 0.6]}, "ωB97M-V_log10_chance_per_collision": [-9.4, -7.5, -6.2, -5.3], "ωB97M-V_limited_at_300_°C_by": "the products' parting, so this is only a ceiling, and the need to line up can make the real rate far lower"}, "doubts": ["Some of these results are doubtful; see the notes after them."], "notes_on_the_results": {"doubts": ["At 100 °C and 1 bar a complex's free energy in ωB97M-V is 125 kJ/mol under both the free reactants' and the products'. So once collisions have cooled it the pair can be held there, and the products may come far more slowly than this rate, which counts only free reactants."]}, "run_times": ["search over shapes, conformers and spins, with the learned potential OrbMol-v2, 4 runs (4 atoms): 12 to 17 s each on 4 vCPUs (AMD EPYC, Intel Xeon).", "ωB97X-D3(BJ) relaxations and vibrations, and single points in four functionals, in PySCF, 4 runs (4 atoms): 15 to 61 s each on 4 vCPUs (AMD EPYC).", "search for a reaction's path, with the learned potential OrbMol-v2 (8 atoms): 144 s on 16 vCPUs (AMD EPYC).", "ωB97X-D3(BJ) single points along a path, in PySCF (8 atoms): 89 s on 8 vCPUs (AMD EPYC).", "ωB97X-D3(BJ) relaxation of a complex, its vibrations, and single points in four functionals, in PySCF (8 atoms): 123 s on 8 vCPUs (AMD EPYC).", "CCSD(T) in a triple-zeta basis, and MP2 in that and a quadruple-zeta one, in PySCF, 4 runs (4 atoms): 7 to 62 s each on 4 vCPUs (AMD EPYC)."]}